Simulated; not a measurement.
{"property": "nucleation of a metal on a surface: a small cluster, flat against heaped", "metal": "Mo", "atoms": 2, "substrate": "TiN(111), with a full layer of O in the places of the next N", "series": ["Mo clusters on TiN(111), with a full layer of O in the places of the next N, by the number of atoms", "Clusters of 2 atoms on TiN(111), with a full layer of O in the places of the next N, by the metal", "Clusters of 2 Mo atoms, by the substrate"], "slab": "The slab was cut from the bulk crystal, with 7 atomic layers, of which 4 are Ti. The lowest 3 are held at the bulk's places. A held layer of O covers its back. Its cell has 108 atoms. The full, ordered layer is an idealised ending.", "method": "Plane-wave PAW DFT, with a dipole correction, a 3×3 k-mesh and 0.15 eV of Gaussian smearing, from which the energies are extrapolated to none. r²SCAN+rVV10 (cutoff 570 eV) chose the structures. RPBE (510 eV) and PBEsol (510 eV) relaxed those again wherever they give a value, with no wider search. All are on r²SCAN+rVV10's lattice. In the DFT code each final energy had a search for lower electronic states with collinear spins, which doesn't try every magnetic order. There is no spin–orbit, zero-point or thermal term, and no vibrations were calculated. The free atom is in each method's lowest state, which needn't be the real atom's.", "search": "The learned potentials PET-MAD-S v1.6.0 and PET-OMat-S v1.0.0 (with D3) and a third one relaxed 350 random, grown and altered starts, and any that split or came within 4.3 Å of its periodic image was dropped. r²SCAN+rVV10 at 450 eV on a 2×2 k-mesh shifted off Γ began to relax 14 of their low structures, and went on with 6, of which 2 had the full settings. A potential also chose some of the relaxations' steps, but every structure here ends on DFT's own forces (at most 0.06 eV/Å, or 0.08 in the other relaxed methods).", "definitions": "A cluster is heaped if an atom sits on top of others, or stands over 1.2 Å above one and clearly further from the slab, so an upright one counts. Any other is called flat, and can be tilted, puckered or even three-dimensional. Either may be a saddle. One under which a bond of the slab has parted counts apart, as reacted. Reactions, alloying and defects weren't searched for. But for their difference, the energies are of the lower of flat and heaped, and a positive binding is a gain.", "known_errors": "This method missed our own marks against measurements. In r²SCAN+rVV10, dimers' binding on metals had a median error of 47% (0.09 eV; always guessing the measured median gives 34%), too strong in 6 of 14, with the right sign in 10 of 11 changes over 0.1 eV. Lone atoms' binding, nearly all on metals, had a median error of 26% (0.53 eV; always guessing the measured median gives 15%), too strong in 21 of 26, with the right sign in 48 of 62 changes over 0.1 eV. Whether the flat cluster of six is the lower gave the observed wetting in 50 of 59 pairs, and wrongly said 'wets' in 9 and 'does not wet' in 0, while guessing that metals alone are wetted gets 50. No nitride, silica or passivated face was among these. A search of twice the effort from another seed, on 25 random pairs of this sort, ended over 0.1 eV lower for 8 of 129 structures and as much higher for 1 (by at most 1.2 eV, or 11% of that one's binding against free atoms). It found 6 forms that the first hadn't, and missed 3. With a denser mesh (and a metal one layer thicker) or a wider sheet, the binding per atom of 12 clusters of four against free atoms moved by at most 0.09 eV (2%). Heaped less flat moved by at most 0.11 eV (10% of its mean size), but for one case whose new search missed the lowest heap, by 2.0 eV.", "energies_eV": {"heaped less flat, for the whole cluster (positive if flat is lower)": {"r²SCAN+rVV10": 0.64, "RPBE": 0.3, "PBEsol": 0.61}, "binding per atom, against lone adatoms": {"r²SCAN+rVV10": 0.15, "RPBE": 0.13, "PBEsol": -0.21}, "binding of the last atom, against a lone adatom": {"r²SCAN+rVV10": 0.3, "RPBE": 0.26, "PBEsol": -0.43}, "energy per atom over the bulk metal": {"r²SCAN+rVV10": 3.19, "RPBE": 3.01, "PBEsol": 3.34}, "binding per atom, against free atoms": {"r²SCAN+rVV10": 2.8, "RPBE": 2.64, "PBEsol": 3.77}}, "agreement_on_the_sign": {"heaped less flat, for the whole cluster (positive if flat is lower)": "all 3 methods agree", "binding per atom, against lone adatoms": "the methods disagree"}, "structures_in_r²SCAN+rVV10": {"surface_cell_ang": [[10.35, 0.0], [-5.17, 8.96]], "flat": {"shape": "a line", "raised_atoms": 0, "distances_between_neighbours_ang": [2.13], "each_atom's_nearest_in_the_slab_ang": ["O 2.02, O 2.02", "O 2.03"], "heights_over_the_clean_slab's_highest_atom_but_H_ang": [1.42, 2.01], "largest_move_of_a_slab_atom_but_H_ang": 0.16, "bader_charge_e": 1.56, "atoms'_Hirshfeld_moments_muB": [-0.3, 2.3], "moment_of_the_cell_muB": 2.1, "work_function_eV": 3.91, "binding_within_the_cluster_lifted_off_and_frozen_eV": 2.47, "binding_of_that_frozen_cluster_to_the_slab_eV": 3.13, "distance_to_its_periodic_image_ang": 8.3, "atoms_from_its_middle_ang": ["Mo 0.51 0.89 -0.29", "Mo -0.51 -0.89 0.29"], "nearest_slab_atoms_ang": ["O 1.83 0.05 -1.58", "O -0.87 1.61 -1.58", "O -0.86 -1.49 -1.61", "Ti 0.04 0.06 -2.72", "O 1.73 2.99 -1.66", "Ti 2.67 1.56 -2.72", "Ti 0.02 3.10 -2.72"]}, "heaped": {"shape": "a line", "raised_atoms": 1, "distances_between_neighbours_ang": [1.99], "each_atom's_nearest_in_the_slab_ang": ["O 3.83", "O 2.23, O 2.23, O 2.23"], "heights_over_the_clean_slab's_highest_atom_but_H_ang": [3.54, 1.55], "largest_move_of_a_slab_atom_but_H_ang": 0.1, "bader_charge_e": 1.03, "atoms'_Hirshfeld_moments_muB": [2.8, -1.2], "moment_of_the_cell_muB": 1.8, "work_function_eV": 4.31, "binding_within_the_cluster_lifted_off_and_frozen_eV": 2.58, "binding_of_that_frozen_cluster_to_the_slab_eV": 2.37, "distance_to_its_periodic_image_ang": 10.3, "atoms_from_its_middle_ang": ["Mo 0.00 0.01 0.99", "Mo 0.00 -0.01 -0.99"], "nearest_slab_atoms_ang": ["O 0.85 1.45 -2.45", "O -1.69 -0.01 -2.45", "O 0.85 -1.48 -2.45", "Ti -0.88 1.51 -3.55", "Ti 1.76 -0.01 -3.55", "Ti -0.88 -1.54 -3.55"]}}, "lone_adatom": {"binding_against_the_free_atom_eV": {"r²SCAN+rVV10": 2.65, "RPBE": 2.51, "PBEsol": 3.99}, "in_r²SCAN+rVV10": {"each_atom's_nearest_in_the_slab_ang": ["O 1.98, O 1.98, O 1.98"], "heights_over_the_clean_slab's_highest_atom_but_H_ang": [0.93], "largest_move_of_a_slab_atom_but_H_ang": 0.23, "bader_charge_e": 1.15, "atoms'_Hirshfeld_moments_muB": [0.0], "moment_of_the_cell_muB": 0.0, "work_function_eV": 4.38}}, "free_atom's_unpaired_electrons": {"r²SCAN+rVV10": 6.0, "RPBE": 6.0, "PBEsol": 6.0}, "bulk_metal_cohesive_energy_eV": {"r²SCAN+rVV10": 5.99, "RPBE": 5.65, "PBEsol": 7.12}, "clean_slab_in_r²SCAN+rVV10": {"work_function_eV": 5.64}, "run_times": ["relaxations with a learned potential, and not DFT, 6 runs (109 to 110 atoms): 1 to 9 s each on one shared H100.", "search for a cluster's structures on the learned potential PET-MAD-S v1.6.0, 2 runs (109 to 110 atoms): 214 to 564 s each on 8 vCPUs (AMD EPYC).", "search for a cluster's structures on the learned potential PET-OMat-S v1.0.0, 2 runs (109 to 110 atoms): 118 to 273 s each on 8 vCPUs (AMD EPYC).", "r²SCAN+rVV10 points of a first look at a cluster, in the DFT code, 7 runs (109 to 110 atoms): 142 to 191 s each on 16 vCPUs (AMD EPYC).", "r²SCAN+rVV10 points of a first look at a cluster (first steps chosen on PET-MAD-S v1.6.0, corrected to them), in the DFT code, 6 runs (109 to 110 atoms): 173 to 257 s each on 16 vCPUs (AMD EPYC).", "r²SCAN+rVV10 points of a first look at a cluster (first steps chosen on PET-OMat-S v1.0.0, corrected to them), in the DFT code, 8 runs (109 to 110 atoms): 140 to 246 s each on 16 vCPUs (AMD EPYC).", "r²SCAN+rVV10 points that relax a cluster (first steps chosen on PET-MAD-S v1.6.0, corrected to them), in the DFT code, 3 runs (110 atoms): 160 to 287 s each on 16 vCPUs (AMD EPYC).", "r²SCAN+rVV10 points that relax a cluster, in the DFT code, 3 runs (110 atoms): 305 to 459 s each on 16 vCPUs (AMD EPYC).", "r²SCAN+rVV10 points that relax a cluster, with the search for lower states, in the DFT code (110 atoms): 676 s on 32 vCPUs (AMD EPYC).", "r²SCAN+rVV10 points that relax a cluster, with the search for lower states (first steps chosen on PET-MAD-S v1.6.0, corrected to them), in the DFT code, 2 runs (109 to 110 atoms): 476 to 633 s each on 32 vCPUs (AMD EPYC).", "RPBE points that relax a cluster, with the search for lower states, in the DFT code (110 atoms): 623 s on 32 vCPUs (AMD EPYC).", "PBEsol points that relax a cluster, with the search for lower states, in the DFT code (110 atoms): 342 s on 32 vCPUs (AMD EPYC).", "r²SCAN+rVV10 single points of a cluster lifted off its slab, with the search for lower states, in the DFT code, 2 runs (2 atoms): 106 to 151 s each on 8 vCPUs (AMD EPYC).", "RPBE points that relax a cluster, with the search for lower states (first steps chosen on PET-MAD-S v1.6.0, corrected to them), in the DFT code, 2 runs (109 to 110 atoms): 280 to 521 s each on 32 vCPUs (AMD EPYC).", "PBEsol points that relax a cluster, with the search for lower states (first steps chosen on PET-MAD-S v1.6.0, corrected to them), in the DFT code, 2 runs (109 to 110 atoms): 306 to 769 s each on 32 vCPUs (Intel Xeon).", "r²SCAN+rVV10 relaxation of a clean slab (108 atoms): 559 s on 16 vCPUs (AMD EPYC).", "test of whether clusters break a slab's bonds, on the learned potential PET-MAD-S v1.6.0 (112 atoms): 206 s on 4 vCPUs (AMD EPYC).", "test of whether clusters break a slab's bonds, on the learned potential PET-OMat-S v1.0.0 (112 atoms): 129 s on 4 vCPUs (AMD EPYC).", "drawing of a cluster's random starts, 14 runs (109 to 114 atoms): 1 to 2 s each on 4 vCPUs (AMD EPYC).", "RPBE relaxation of a clean slab, 2 runs (108 atoms): 32 to 301 s each on 16 vCPUs (AMD EPYC).", "PBEsol relaxation of a clean slab, 2 runs (108 atoms): 33 to 298 s each on 16 vCPUs (AMD EPYC).", "r²SCAN+rVV10 single point of a clean slab, with the search for lower states, in the DFT code (108 atoms): 525 s on 16 vCPUs (AMD EPYC).", "r²SCAN+rVV10 states of a free atom in the DFT code (1 atoms): 34 s on 8 vCPUs (AMD EPYC).", "r²SCAN+rVV10 relaxation of a bulk metal in the DFT code (1 atoms): 11 s on 8 vCPUs (AMD EPYC).", "RPBE single point of a clean slab, with the search for lower states, in the DFT code (108 atoms): 273 s on 16 vCPUs (AMD EPYC).", "RPBE states of a free atom in the DFT code (1 atoms): 12 s on 8 vCPUs (AMD EPYC).", "RPBE relaxation of a bulk metal in the DFT code (1 atoms): 7 s on 8 vCPUs (AMD EPYC).", "PBEsol single point of a clean slab, with the search for lower states, in the DFT code (108 atoms): 321 s on 16 vCPUs (AMD EPYC).", "PBEsol states of a free atom in the DFT code (1 atoms): 13 s on 8 vCPUs (AMD EPYC).", "PBEsol relaxation of a bulk metal in the DFT code (1 atoms): 8 s on 8 vCPUs (AMD EPYC)."]}